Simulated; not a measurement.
{"formula": "Rb6GaAs3", "space_group": "P2_1/m", "property": "orbital make-up of the electronic states", "method": {"name": "r²SCAN+rVV10, with Löwdin's projections of the states", "program": "our DFT code", "known_error": "In our tests on 61 crystals, our DFT code and VASP agreed within 0.05 eV on a centre and 1 point on a share nine times in ten, but another choice of orbitals often changes a share by 10 to 60% of itself, and typically moves a centre by 0.1 eV, or by 0.3 for an early metal's d and 0.7 for a metal's p."}, "notes": ["Our DFT code projects the states on free atoms' orbitals, made orthogonal by Löwdin's method, and our own script averages over energy, so counts and shares are approximate.", "A shell's centre is the mean energy of the middle 80% of its filled states, over all its element's atoms, and its marks are the means around their 10% and 90% points. Its count includes its share of the bonds, so a formally empty shell has one too.", "Energies are from the valence-band top, and states are counted down to −17 eV. A shell may have gaps between its marks, so its centre is a mean and needn't be a level. Weight in a distant band can pull a mark far out, and the centre too.", "The shares of the highest filled and the lowest empty state are means over any states that are degenerate with them. Those within 0.3 eV can differ, since a flatter band nearby can outweigh that state.", "These states are calculated without spin–orbit coupling, which would split Rb 4p."], "caution": "Some of these results are doubtful; see the notes after them.", "values": {"filled_shells": {"Rb 4p": {"electrons_per_atom": 6.0, "centre_eV": -12.4, "lower_mark_eV": -12.9, "upper_mark_eV": -11.9}, "Ga 4s": {"electrons_per_atom": 1.1, "centre_eV": -6.4, "lower_mark_eV": -10.1, "upper_mark_eV": -4.7}, "Ga 4p": {"electrons_per_atom": 2.0, "centre_eV": null, "lower_mark_eV": null, "upper_mark_eV": -1.5}, "As 4s": {"electrons_per_atom": 1.7, "centre_eV": -9.39, "lower_mark_eV": -10.2, "upper_mark_eV": -6.8}, "As 4p": {"electrons_per_atom": 4.5, "centre_eV": -1.02, "lower_mark_eV": -3.0, "upper_mark_eV": -0.3}}, "shares_within_0.3_eV_of_the_valence_band_top_percent": {"As 4p": 91, "the rest": 9}, "shares_within_0.3_eV_of_the_conduction_band_bottom_percent": {"As 4s": 18, "As 4p": 13, "Ga 4s": 4, "Ga 4p": 2, "the rest": 62}, "shares_of_the_highest_filled_state_percent": {"As 4p": 89, "the rest": 10}, "shares_of_the_lowest_empty_state_percent": {"As 4s": 22, "As 4p": 7, "Ga 4s": 4, "the rest": 68}}, "structure": {"cell": {"a": 9.973, "b": 5.916, "c": 11.64, "beta": 100.95}, "sites": [["Rb", "2e", 0.0407, 0.25, 0.0759], ["Rb", "2e", 0.0547, 0.25, 0.4544], ["Rb", "2e", 0.3658, 0.25, 0.9793], ["Rb", "2e", 0.3808, 0.25, 0.3262], ["Rb", "2e", 0.4074, 0.25, 0.6321], ["Rb", "2e", 0.7527, 0.25, 0.2214], ["Ga", "2e", 0.8241, 0.25, 0.7201], ["As", "2e", 0.0693, 0.25, 0.7703], ["As", "2e", 0.6837, 0.25, 0.8747], ["As", "2e", 0.7132, 0.25, 0.516]], "relaxed_in": "r²SCAN+rVV10", "starting_structure": "a guess, made by putting other elements into another crystal's structure, and relaxing or resizing it with learned potentials"}, "ground_state": {"method": "r²SCAN+rVV10", "program": "our DFT code", "energy_above_hull_meV_per_atom": 0, "magnetic_order": "none"}, "notes_on_the_results": {"notes": ["Part of Ga 4p lies far down, among the s bands, which pull its lower mark down to −9.7 eV, and can pull its centre too, which comes out at −3.76 eV, so neither is given as a value.", "The highest energy at which Rb 4p holds most of the states is −11.64 eV, and the next band begins 1.40 eV above that.", "The rest of the states lies in shells that aren't named, such as most elements' outer s, or in no orbital, as between the atoms. At the conduction-band bottom it is so large that the named shells are a poor description. Most metals' empty p shells aren't projected on, so their neighbours' counts and shares take in part of that weight.", "The remaining notes are on the crystal's structure and ground state.", "At its size, the gap in r²SCAN+rVV10 is typically 20 to 40% too narrow, by our tests, and can be under half the real one."]}, "run_times": {"this_property": ["Our DFT code, r²SCAN+rVV10 single point with density of states (20 atoms, 45 k-points, 300-point k-mesh for the density of states): 2.7 min on 16 vCPUs (Intel Xeon)."]}}